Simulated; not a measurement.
{"formula": "Fr2AgAlF6", "space_group": "Fm-3m", "property": "effective masses", "method": {"name": "r²SCAN without spin–orbit coupling or phonons, as the bare bands' conductivity masses, averaged over each edge's carriers at 300 K", "program": "The DFT code and BoltzTraP2 26.3.1"}, "notes": ["The distance to the next band is the least at one k-point, among the states within 0.1 eV of the edge.", "Spin–orbit coupling on its heavy atoms can change the masses markedly.", "The remaining notes are on the crystal's structure and ground state.", "Nearly all the compounds of Fr from which the hull is built are copies of like elements' compounds, so a missing competing phase is likelier than usual.", "r²SCAN puts Cu's and Ag's filled d levels too high, so such a compound's gap is typically 1 to 2 eV too narrow, and can close."], "caution": "Some of these results are doubtful; see the notes after them.", "structure": {"cell": {"a": 8.813}, "sites": [["Fr", "8c", 0.25, 0.25, 0.25], ["Ag", "4a", 0, 0, 0], ["Al", "4b", 0.5, 0.5, 0.5], ["F", "24e", 0.2918, 0, 0]], "relaxed_in": "r²SCAN", "starting_structure": "a guess, made by putting other elements into another crystal's structure, with its cell estimated from like compounds, by learned potentials and a fit to DFT's volumes"}, "values": {"electron_mass_mₑ": 0.53, "electron_density_of_states_mass_mₑ": 0.51, "effective_density_of_conduction_states_at_300_K_per_cm3": 9.2e+18, "conduction_bottom_at": "Γ", "distance_to_the_next_conduction_band_eV": 3.81, "hole_mass_mₑ": 13, "hole_density_of_states_mass_mₑ": 29, "effective_density_of_valence_states_at_300_K_per_cm3": 3.9e+21, "valence_top_at": "X", "distance_to_the_next_valence_band_eV": 0.0}, "ground_state": {"method": "r²SCAN", "program": "dft", "energy_above_hull_meV_per_atom": 0, "magnetic_order": "none"}, "notes_on_the_results": {"notes": ["The valence band comes within 0.02 eV of its top at Γ too."], "on_the_method": {"known_error": "We have no test on bands as narrow as its holes', whose masses depend strongly on the functional, and whose real carriers often hop as small polarons, while in our tests the electrons' masses of 12 semiconductors were 8% off HSE06's."}}, "run_times": {"this_property": ["r²SCAN single point with band energies, 4 runs (10 atoms, 4×4×4 k-mesh): from 3 s (bands at 1 k-point) to 9 s (bands at 89 k-points) on 4 vCPUs (AMD EPYC), summing to 22 s.", "r²SCAN single point with band energies, 2 runs (10 atoms, 4×4×4 k-mesh, bands at 320 k-points): 7 s each on 16 vCPUs (AMD EPYC).", "BoltzTraP2, band interpolation and Boltzmann transport (10 atoms, 5 bands, 128 irreducible k-points): 5 s on 4 vCPUs (Intel Xeon).", "Together these used 5.5 vCPU-minutes."]}}